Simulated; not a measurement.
{"material": "Cmcm ZrSi₂(010) on I-43d Bi₄Ge₃O₁₂(100)", "family": "metals on semiconductors and insulators", "design": {"substrate": "Bi4Ge3O12", "film": "ZrSi2", "fit": 1}, "method": "One abrupt interface between two stoichiometric slabs in vacuum, at 0 K, with the film strained to the substrate. Indices are on the axes of each space group's standard setting. Each crystal was relaxed beforehand in r²SCAN+rVV10 in VASP. The learned potential PET-MAD ranked its faces and endings, and with D3 chose the arrangement, and but for magnetic metals and some other magnets set the film's thinning and inner displacements and each slab's far face, which DFT holds as they are. r²SCAN+rVV10 in our DFT code (PAW, 480 eV, dipole correction) relaxed up to 6 Å on each side of the interface, and the same atoms of each slab alone, for up to three pairs of endings. The values are those of the pair with the highest work of separation less the cost of its two cuts, which is the potential's less what the bare slabs gain in DFT. Band edges are those of the unstrained bulk crystals in HSE06, plus any spin–orbit shift, lined up by the atoms' potentials in each slab's middle, and followed to the interface along any field there. The spin–orbit shifts of Bi₄Ge₃O₁₂ are HSE06's own, on that build. They're how far the whole zone's edges move, against the mean potential, when the coupling is turned on.", "check_against_measurements": {"summary": "The barriers were compared with published measurements on 249 pairs, whatever face was measured and with a pair's two barriers related by its measured gap, and were 0.45 eV off for electrons and 0.53 for holes (root mean square), with the largest misses on wide gaps. Their differences between two substrates under one metal beat predicting none, though for electrons only narrowly without the gaps of over 5 eV, but those between two metals on one substrate didn't: they were 0.44 eV off against 0.38, though 70% of those measured at 0.2 eV or more had the right sign. The works were compared with those of 62 pairs, mostly from liquid drops on ceramics or glass and then raised by 28% (the median by which the solid metals' calculated surface energies exceed their liquids' measured surface tensions), and were 0.76 J/m² too high on average, most of all on nitrides, SiC and diamond, and their differences were worse than predicting none (1.04 against 0.54 J/m²). The dipole is unchecked. Where two metals' barriers were calculated to differ by 0.65 eV or more, the measured difference was typically a third of that, so a ranking of metals is the calculation's, and may not hold in real contacts. The 25 electron barriers that were calculated at 0.6 eV or less, with 1.5 eV or more for holes, were 0.5 eV too low on average. About a fifth of the library was added after this comparison: most of its magnets, ordered alloys and semimetals, every crystal of over 24 atoms, and those with Pr, Nd or a noble gas. Eleven electron barriers with those metals, seven of them Cr's, were then 0.77 eV off, or 0.43 without Cr on BN, which was 2.2 eV too low. Three more were stopped unfinished.", "properties": {"electron barrier": {"bar": "missed, with an error in a change of substrate of 0.63 eV, against a bar of 0.40 and 1.31 for predicting no change", "least_change_taken_as_resolved": "0.65 eV"}, "hole barrier": {"bar": "missed, with an error in a change of substrate of 0.80 eV, against a bar of 0.40 and 1.71 for predicting no change", "least_change_taken_as_resolved": "0.8 eV"}}, "failed": {"a barrier's change between two metals on one substrate": "an error of 0.44 eV, against a bar of 0.40 and 0.38 for predicting no change", "work of separation": "an error in a change of 1.04 J/m², against a bar of 0.45 and 0.54 for predicting no change"}}, "known_limit": "Against measurements of liquid metals on crystals with a gap, this method's works of separation did worse than predicting no change. They are those of ideal, clean faces, and can be many times the measured ones, above all on diamond, SiC and nitrides.", "warnings": ["Only those faces of Bi₄Ge₃O₁₂ that have small cells were tried, so it may have one of lower energy.", "Nothing tests how far the two crystals would react in time, or whether this interface could be grown. Other faces, endings or oxygen contents can give very different values."], "caution": "Some of these results are doubtful; see the notes after them.", "substrate": {"formula": "Bi4Ge3O12", "space_group": "I-43d", "lattice_lengths_A": [10.468, 10.468, 10.468], "face": "(100)", "cells_in_the_ending": 1, "outer_planes_before_relaxing": "O, Ge at 1.3 Å, O₂ at 1.7 Å, Bi₂O₂ at 2.1 Å (the cut goes through a plane of GeO₄, and leaves it partly filled, with O)", "on_the_relaxed_bare_face": "each element's outermost atom lies at a depth of 0.0 Å for O, 0.5 Å for Bi and 0.8 Å for Ge", "hse06_gap_eV": 4.44, "r2scan_rvv10_gap_without_spin_orbit_coupling_eV": 4.15, "spin_orbit_coupling_included": true, "bare_ionisation_energy_eV": 7.18, "bare_electron_affinity_eV": 2.74}, "film": {"formula": "ZrSi2", "space_group": "Cmcm", "lattice_lengths_A": [3.682, 14.811, 3.664], "face": "(010)", "cells_in_the_ending": 1, "outer_planes_before_relaxing": "Zr, Si at 0.8 Å, Si at 2.3 Å", "on_the_relaxed_bare_face": "each element's outermost atom lies at a depth of 0.0 Å for Si and 0.6 Å for Zr", "note": "The lattice lengths are the unstrained crystal's, and the bare levels the strained film's.", "bare_work_function_eV": 4.24}, "fit": "8 cells of ZrSi₂(010) on 1 of Bi₄Ge₃O₁₂(100), with [10-1] along [001], in 109.6 Å² and 229 atoms; the film is strained by +1.0% and +0.5% in the plane and −0.3% along its normal", "values": {"electron_barrier_eV": 1.61, "hole_barrier_eV": 2.83, "work_of_separation_J_per_m2": 2.26, "shortest_distance_across_A": 2.0, "interface_dipole_eV": -0.11}, "standard_errors": {}, "definitions": {"electron_barrier_eV": "The substrate's conduction edge less the Fermi level.", "hole_barrier_eV": "The Fermi level less the substrate's valence edge.", "work_of_separation_J_per_m2": "The energy to part the interface into two relaxed slabs, with the film still strained.", "shortest_distance_across_A": "The shortest distance between an atom of the substrate and one of the film.", "interface_dipole_eV": "How far joining raises the film's levels against the substrate's, from where a common vacuum level puts them."}, "search": ["the learned potential PET-MAD, with D3's dispersion, relaxed 32 placings of 3 pairs of endings, and has a work of separation of 2.40 J/m² for this one", "Bi₄Ge₃O₁₂ ends, before relaxing and in one cell of its face, in O, Ge at 1.3 Å, O₂ at 1.7 Å, Bi₂O₂ at 2.1 Å (the cut goes through a plane of GeO₄, and leaves it partly filled, with O)", "ZrSi₂ ends, before relaxing and in one cell of its face, in Zr, Si at 0.8 Å, Si at 2.3 Å"], "other_endings": null, "bonding": "shortest distance across 2.00 Å (Zr–O, the film's atom first); contacts within 1.17 times their covalent radii and 0.7 Å of both atoms' shortest: Zr–O 11.9 per nm² at 2.00–2.40 Å, Si–Bi 0.9 per nm² at 2.82 Å", "structure": {"cell_A": [[10.468, 0.0, 0.0], [0.0, 10.468, 0.0], [0.0, 0.0, 48.0]], "symbols": "O Ge O O O O Bi Bi Ge O O O Bi Bi O O O O Ge Ge O O O O Bi Bi Ge O O O O Bi Bi O O O O Ge Ge O O O O Bi Bi Ge O O O O Bi Bi O O O O Ge Ge O O O O Bi Bi Ge O O O O Bi Bi O O O O Ge Ge O O O O Bi Bi Ge O O O O Bi Bi O O O O Ge Ge O O O O Bi Bi Ge O O O O Bi Bi O O O O Ge Ge O O O O Bi Bi Ge O O O Bi Bi O O O O Ge O Si Si Zr Si Si Zr Si Si Zr Si Si Zr Si Si Zr Si Si Zr Si Si Zr Si Si Zr Si Si Zr Si Si Zr Si Si Zr Si Si Zr Si Si Zr Si Si Zr Si Si Zr Si Si Zr Si Si Zr Si Si Zr Si Si Zr Si Si Zr Si Si Zr Si Si Zr Si Si Zr Si Si Zr Si Si Zr Si Si Zr Si Si Zr Si Si Zr Si Si Zr Si Si Zr Si Si Zr Si Si Zr", "substrate_atoms": 133, "positions_from_the_learned_potential_A": [[9.67, 2.54, 7.02], [9.35, 2.39, 8.61], [1.53, 1.19, 9.6], [3.26, 8.94, 9.16], [7.12, 9.29, 10.08], [8.3, 1.27, 9.4], [9.12, 9.41, 9.64], [6.04, 0.76, 9.66], [2.52, 10.26, 10.04], [10.04, 3.36, 9.91], [5.94, 2.96, 9.99], [9.26, 7.38, 10.3], [1.59, 3.17, 10.58], [3.13, 7.12, 10.65], [4.11, 5.18, 10.37], [1.28, 5.75, 10.64], [1.41, 9.27, 11.0], [3.94, 0.55, 10.86], [10.34, 6.53, 11.34], [5.18, 4.01, 11.12], [9.27, 10.02, 11.69], [6.51, 0.93, 11.77], [9.12, 5.56, 12.18], [6.5, 4.78, 12.04], [7.01, 6.95, 12.15], [8.54, 3.48, 12.14], [7.82, 0.04, 12.55], [0.58, 7.41, 12.71], [4.26, 3.14, 12.4], [0.4, 3.26, 12.49], [4.77, 7.24, 12.49], [4.32, 0.97, 12.95], [0.82, 9.57, 13.03], [2.17, 1.36, 13.02], [2.98, 9.21, 13.28], [7.2, 9.11, 13.43], [8.5, 1.34, 13.52], [3.91, 7.88, 13.89], [1.31, 2.62, 13.88], [7.11, 6.54, 14.28], [8.59, 3.93, 14.28], [2.21, 3.93, 14.62], [3.02, 6.54, 14.62], [4.36, 4.36, 14.75], [0.88, 6.11, 14.75], [7.85, 5.23, 15.19], [4.83, 8.59, 15.19], [0.4, 1.87, 15.19], [0.74, 8.25, 15.19], [4.49, 2.21, 15.19], [6.97, 8.73, 15.62], [8.73, 1.74, 15.62], [9.16, 10.07, 15.75], [6.54, 0.4, 15.75], [6.54, 4.49, 16.09], [9.16, 5.98, 16.09], [5.23, 1.31, 16.49], [0.0, 9.16, 16.49], [3.93, 4.49, 16.9], [1.31, 5.98, 16.9], [3.93, 0.4, 17.24], [1.31, 10.07, 17.24], [1.74, 1.74, 17.37], [3.49, 8.73, 17.37], [2.62, 5.23, 17.8], [5.98, 2.21, 17.8], [9.73, 8.25, 17.8], [5.64, 8.59, 17.8], [10.07, 1.87, 17.8], [9.59, 6.11, 18.23], [6.11, 4.36, 18.23], [7.45, 6.54, 18.37], [8.25, 3.93, 18.37], [1.87, 3.93, 18.71], [3.36, 6.54, 18.71], [9.16, 2.62, 19.11], [6.54, 7.85, 19.11], [1.87, 1.31, 19.51], [3.36, 9.16, 19.51], [7.45, 9.16, 19.85], [8.25, 1.31, 19.85], [9.59, 9.59, 19.99], [6.11, 0.88, 19.99], [2.62, 10.47, 20.42], [10.07, 3.36, 20.42], [5.64, 7.11, 20.42], [5.98, 3.02, 20.42], [9.73, 7.45, 20.42], [1.74, 3.49, 20.85], [3.49, 6.97, 20.85], [3.93, 4.83, 20.99], [1.31, 5.64, 20.99], [1.35, 9.62, 21.26], [3.79, 0.8, 21.43], [0.0, 6.55, 21.66], [5.3, 3.99, 21.73], [9.16, 9.82, 22.16], [6.45, 0.77, 22.16], [9.4, 5.7, 22.79], [6.67, 4.9, 22.35], [6.86, 7.09, 22.77], [8.69, 3.41, 22.96], [7.81, 0.05, 23.05], [0.86, 7.5, 22.88], [4.58, 3.11, 23.07], [0.19, 3.62, 24.06], [4.76, 7.06, 23.25], [4.31, 1.09, 23.48], [0.94, 9.67, 23.45], [2.21, 1.59, 24.11], [2.88, 8.91, 24.31], [7.03, 9.28, 24.01], [8.5, 1.35, 24.0], [3.59, 7.32, 24.55], [1.13, 2.56, 25.1], [7.31, 6.74, 24.86], [7.74, 3.85, 24.8], [1.97, 3.56, 26.31], [2.44, 6.01, 24.54], [4.32, 3.59, 26.24], [0.36, 6.29, 24.69], [7.6, 5.31, 25.71], [4.29, 7.18, 26.22], [0.2, 1.58, 26.2], [0.89, 7.71, 27.13], [5.74, 9.34, 25.92], [7.49, 1.39, 26.32], [10.19, 8.54, 24.9], [3.52, 10.16, 27.15], [6.29, 4.95, 26.88], [8.89, 5.16, 26.94], [10.08, 9.09, 26.57], [8.81, 7.85, 27.09], [0.91, 10.24, 40.98], [8.75, 10.25, 40.98], [10.06, 8.94, 38.82], [10.06, 1.09, 38.08], [0.9, 7.64, 36.53], [0.9, 10.25, 35.74], [2.21, 8.95, 33.6], [10.06, 8.94, 33.61], [8.73, 10.28, 31.49], [0.91, 10.3, 30.92], [10.11, 9.07, 29.43], [2.29, 8.97, 28.27], [6.14, 10.24, 40.98], [3.52, 10.25, 40.98], [4.82, 8.94, 38.82], [4.82, 1.09, 38.08], [6.14, 7.64, 36.53], [6.13, 10.25, 35.74], [7.45, 8.95, 33.6], [4.83, 8.94, 33.61], [3.53, 10.23, 31.45], [6.13, 10.27, 30.68], [4.94, 8.82, 29.21], [7.56, 8.92, 28.43], [8.76, 7.62, 40.98], [6.13, 7.63, 40.98], [7.44, 6.32, 38.82], [7.44, 8.94, 38.08], [8.75, 5.02, 36.53], [8.75, 7.64, 35.74], [10.06, 6.33, 33.6], [7.45, 6.32, 33.61], [6.13, 7.64, 31.51], [8.76, 7.65, 30.78], [7.35, 6.41, 29.33], [9.94, 6.47, 28.31], [0.91, 5.01, 40.98], [8.75, 5.02, 40.98], [10.06, 3.7, 38.82], [10.06, 6.32, 38.08], [0.9, 2.4, 36.53], [0.9, 5.02, 35.74], [2.21, 3.71, 33.6], [10.06, 3.71, 33.61], [8.76, 5.01, 31.46], [0.9, 5.02, 30.67], [10.08, 3.67, 29.14], [2.18, 3.67, 28.38], [3.52, 7.62, 40.98], [0.9, 7.63, 40.98], [2.21, 6.32, 38.82], [2.21, 8.94, 38.08], [3.52, 5.02, 36.53], [3.52, 7.64, 35.74], [4.83, 6.33, 33.6], [2.21, 6.32, 33.61], [0.94, 7.62, 31.46], [3.55, 7.59, 30.67], [2.27, 6.26, 29.12], [4.83, 6.29, 27.97], [6.14, 5.01, 40.98], [3.52, 5.02, 40.98], [4.82, 3.7, 38.82], [4.82, 6.32, 38.08], [6.14, 2.4, 36.53], [6.13, 5.02, 35.74], [7.45, 3.71, 33.6], [4.83, 3.71, 33.61], [3.51, 5.01, 31.46], [6.1, 5.01, 30.71], [4.81, 3.69, 29.17], [7.46, 3.86, 28.42], [8.76, 2.39, 40.98], [6.13, 2.4, 40.98], [7.44, 1.09, 38.82], [7.44, 3.7, 38.08], [8.75, 10.25, 36.53], [8.75, 2.4, 35.74], [10.06, 1.09, 33.6], [7.45, 1.09, 33.61], [6.15, 2.4, 31.47], [8.76, 2.38, 30.64], [7.39, 1.13, 29.14], [10.09, 1.05, 28.04], [3.52, 2.39, 40.98], [0.9, 2.4, 40.98], [2.21, 1.09, 38.82], [2.21, 3.7, 38.08], [3.52, 10.25, 36.53], [3.52, 2.4, 35.74], [4.83, 1.09, 33.6], [2.21, 1.09, 33.61], [0.89, 2.42, 31.48], [3.52, 2.4, 30.68], [2.08, 1.1, 29.24], [4.64, 0.98, 28.35]], "relaxed_positions_A": [[9.67, 2.54, 7.02], [9.35, 2.39, 8.61], [1.53, 1.19, 9.6], [3.26, 8.94, 9.16], [7.12, 9.29, 10.08], [8.3, 1.27, 9.4], [9.12, 9.41, 9.64], [6.04, 0.76, 9.66], [2.52, 10.26, 10.04], [10.04, 3.36, 9.91], [5.94, 2.96, 9.99], [9.26, 7.38, 10.3], [1.59, 3.17, 10.58], [3.13, 7.12, 10.65], [4.11, 5.18, 10.37], [1.28, 5.75, 10.64], [1.41, 9.27, 11.0], [3.94, 0.55, 10.86], [10.34, 6.53, 11.34], [5.18, 4.01, 11.12], [9.27, 10.02, 11.69], [6.51, 0.93, 11.77], [9.12, 5.56, 12.18], [6.5, 4.78, 12.04], [7.01, 6.95, 12.15], [8.54, 3.48, 12.14], [7.82, 0.04, 12.55], [0.58, 7.41, 12.71], [4.26, 3.14, 12.4], [0.4, 3.26, 12.49], [4.77, 7.24, 12.49], [4.32, 0.97, 12.95], [0.82, 9.57, 13.03], [2.17, 1.36, 13.02], [2.98, 9.21, 13.28], [7.2, 9.11, 13.43], [8.5, 1.34, 13.52], [3.91, 7.88, 13.89], [1.31, 2.62, 13.88], [7.11, 6.54, 14.28], [8.59, 3.93, 14.28], [2.21, 3.93, 14.62], [3.02, 6.54, 14.62], [4.36, 4.36, 14.75], [0.88, 6.11, 14.75], [7.85, 5.23, 15.19], [4.83, 8.59, 15.19], [0.4, 1.87, 15.19], [0.74, 8.25, 15.19], [4.49, 2.21, 15.19], [6.97, 8.73, 15.62], [8.73, 1.74, 15.62], [9.16, 10.07, 15.75], [6.54, 0.4, 15.75], [6.54, 4.49, 16.09], [9.16, 5.98, 16.09], [5.23, 1.31, 16.49], [0.0, 9.16, 16.49], [3.93, 4.49, 16.9], [1.31, 5.98, 16.9], [3.93, 0.4, 17.24], [1.31, 10.07, 17.24], [1.74, 1.74, 17.37], [3.49, 8.73, 17.37], [2.62, 5.23, 17.8], [5.98, 2.21, 17.8], [9.73, 8.25, 17.8], [5.64, 8.59, 17.8], [10.07, 1.87, 17.8], [9.59, 6.11, 18.23], [6.11, 4.36, 18.23], [7.45, 6.54, 18.37], [8.25, 3.93, 18.37], [1.87, 3.93, 18.71], [3.36, 6.54, 18.71], [9.16, 2.62, 19.11], [6.54, 7.85, 19.11], [1.87, 1.31, 19.51], [3.36, 9.16, 19.51], [7.45, 9.16, 19.85], [8.25, 1.31, 19.85], [9.59, 9.59, 19.99], [6.11, 0.88, 19.99], [2.62, 10.47, 20.42], [10.07, 3.36, 20.42], [5.64, 7.11, 20.42], [5.98, 3.02, 20.42], [9.73, 7.45, 20.42], [1.74, 3.49, 20.85], [3.49, 6.97, 20.85], [3.93, 4.83, 20.99], [1.31, 5.64, 20.99], [1.33, 9.63, 21.25], [3.78, 0.78, 21.46], [0.01, 6.56, 21.69], [5.28, 3.97, 21.74], [9.2, 9.76, 22.11], [6.49, 0.71, 22.13], [9.39, 5.75, 22.8], [6.62, 4.91, 22.35], [6.88, 7.07, 22.77], [8.7, 3.42, 22.96], [7.87, 0.04, 23.0], [0.89, 7.52, 22.88], [4.56, 3.06, 23.04], [0.19, 3.65, 23.99], [4.75, 7.14, 23.25], [4.24, 1.07, 23.54], [0.91, 9.69, 23.44], [2.15, 1.59, 24.12], [2.83, 8.94, 24.31], [7.21, 9.21, 23.97], [8.61, 1.35, 23.9], [3.57, 7.36, 24.56], [1.06, 2.58, 25.09], [7.24, 6.73, 24.86], [7.74, 3.84, 24.79], [1.92, 3.62, 26.25], [2.46, 6.01, 24.51], [4.22, 3.64, 26.14], [0.39, 6.31, 24.71], [7.59, 5.3, 25.71], [4.24, 7.22, 26.24], [0.11, 1.64, 26.21], [0.98, 7.74, 26.98], [5.9, 9.25, 25.83], [7.44, 1.41, 26.34], [10.12, 8.51, 24.83], [3.66, 10.18, 27.07], [6.27, 4.96, 26.88], [8.89, 5.15, 26.93], [10.13, 9.07, 26.52], [8.85, 7.86, 27.06], [0.95, 10.27, 41.0], [8.79, 10.28, 41.01], [10.1, 8.96, 38.84], [10.1, 1.12, 38.1], [0.95, 7.66, 36.55], [0.94, 10.28, 35.76], [2.26, 8.97, 33.63], [10.11, 8.97, 33.63], [8.78, 10.31, 31.52], [0.96, 10.32, 30.82], [10.16, 9.05, 29.38], [2.4, 9.01, 28.1], [6.18, 10.27, 41.0], [3.56, 10.28, 41.01], [4.87, 8.96, 38.84], [4.87, 1.12, 38.1], [6.18, 7.66, 36.55], [6.18, 10.28, 35.76], [7.49, 8.97, 33.63], [4.87, 8.97, 33.63], [3.58, 10.26, 31.45], [6.18, 10.3, 30.68], [4.98, 8.86, 29.16], [7.58, 8.99, 28.41], [8.8, 7.65, 41.0], [6.18, 7.66, 41.01], [7.48, 6.35, 38.84], [7.48, 8.97, 38.1], [8.8, 5.05, 36.55], [8.8, 7.66, 35.76], [10.11, 6.36, 33.63], [7.49, 6.35, 33.63], [6.17, 7.68, 31.51], [8.79, 7.68, 30.76], [7.38, 6.45, 29.31], [9.96, 6.52, 28.3], [0.95, 5.03, 41.0], [8.79, 5.05, 41.01], [10.1, 3.73, 38.84], [10.1, 6.35, 38.1], [0.95, 2.43, 36.55], [0.94, 5.05, 35.76], [2.26, 3.74, 33.63], [10.11, 3.74, 33.63], [8.8, 5.05, 31.48], [0.96, 5.03, 30.63], [10.12, 3.72, 29.1], [2.25, 3.71, 28.36], [3.57, 7.65, 41.0], [0.94, 7.66, 41.01], [2.25, 6.35, 38.84], [2.25, 8.97, 38.1], [3.56, 5.05, 36.55], [3.56, 7.66, 35.76], [4.87, 6.36, 33.63], [2.26, 6.35, 33.63], [0.98, 7.65, 31.48], [3.58, 7.62, 30.61], [2.26, 6.32, 29.07], [4.85, 6.3, 27.98], [6.18, 5.03, 41.0], [3.56, 5.05, 41.01], [4.87, 3.73, 38.84], [4.87, 6.35, 38.1], [6.18, 2.43, 36.55], [6.18, 5.05, 35.76], [7.49, 3.74, 33.63], [4.87, 3.74, 33.63], [3.55, 5.05, 31.5], [6.14, 5.04, 30.72], [4.86, 3.71, 29.17], [7.49, 3.89, 28.41], [8.8, 2.42, 41.0], [6.18, 2.43, 41.01], [7.48, 1.11, 38.84], [7.48, 3.73, 38.1], [8.8, 10.28, 36.55], [8.8, 2.43, 35.76], [10.11, 1.12, 33.63], [7.49, 1.12, 33.63], [6.19, 2.43, 31.49], [8.82, 2.41, 30.64], [7.45, 1.15, 29.15], [10.11, 1.05, 28.08], [3.57, 2.42, 41.0], [0.94, 2.43, 41.01], [2.25, 1.11, 38.84], [2.25, 3.73, 38.1], [3.56, 10.28, 36.55], [3.56, 2.43, 35.76], [4.87, 1.12, 33.63], [2.26, 1.12, 33.63], [0.95, 2.44, 31.47], [3.56, 2.43, 30.66], [2.16, 1.13, 29.15], [4.74, 1.04, 28.33]], "largest_force_eV_per_A": 0.034}, "notes_on_the_results": {"warnings": ["Bi₄Ge₃O₁₂'s bare levels, and so the dipole, are those of its partly filled plane, and may be far from a real surface's. So may the line-up, where the crystals hardly bond.", "The joined cell has rearranged, moving an atom of O in Bi₄Ge₃O₁₂ by 3.1 Å, and another search could end elsewhere.", "The crystals have begun to react or mix, and the values include that. These atoms have lost at least half of their shortest bonds to their own crystal, and are bonded to the other: 1 Bi of Bi₄Ge₃O₁₂ (from O to Si).", "Alone, the slab of Bi₄Ge₃O₁₂ has rearranged, moving an atom of O by 3.1 Å. Its bare levels are that slab's, and the work is measured against it.", "Alone, the slab of ZrSi₂ has rearranged, moving an atom of Si by 1.3 Å. Its bare levels are that slab's, and the work is measured against it.", "The comparison with measurements had no search of the whole zone, and took every spin–orbit shift from r²SCAN, so it doesn't test how the edges of Bi₄Ge₃O₁₂ are found here."], "why_null": "Values of other_endings that aren't known to be sound are left out."}, "run_times": ["structure search with the learned potential PET-MAD and D3 (229 atoms): 650 s on 16 vCPUs (Intel Xeon).", "r²SCAN+rVV10 potentials and edges of a bulk crystal in our DFT code (38 atoms): 28 s on 16 vCPUs (AMD EPYC).", "HSE06 band edges of a bulk crystal in our DFT code (38 atoms): 45 s on 60 vCPUs (AMD EPYC).", "r²SCAN+rVV10 relaxation of a slab in our DFT code, 7 runs (96 to 229 atoms): 67 to 3,182 s each on 16 vCPUs (Intel Xeon).", "r²SCAN+rVV10 single point of a slab in our DFT code, 3 runs (229 atoms): 328 to 508 s each on 60 vCPUs (AMD EPYC, Intel Xeon).", "r²SCAN+rVV10 single point of a slab in our DFT code, 4 runs (96 to 133 atoms): 68 to 389 s each on 16 vCPUs (Intel Xeon).", "HSE06 band edges of Bi₄Ge₃O₁₂, at listed points and over the zone, in our DFT code (38 atoms): 43 s on 16 vCPUs (AMD EPYC).", "HSE06 band edges of Bi₄Ge₃O₁₂ over the zone, without and with spin–orbit coupling, each started from r²SCAN, in our DFT code (38 atoms): 4,048 s on 16 vCPUs (Intel Xeon)."]}